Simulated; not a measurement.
{"material": "amorphous Ge₂₇Si₁₇As₁₃Te₄₃", "family": "chalcogenide glasses", "design": {"Ge": 27, "As": 13, "Sb": 0, "Si": 17, "Ga": 0, "chalcogens": {"Te": 100}}, "nominal_atomic_percent": {"Ge": 27, "Si": 17, "As": 13, "Te": 43.0}, "method": "One small cell of this glass, which a learned potential quenched from the melt. r²SCAN-D3 in the DFT code relaxed the atoms without spin, in a cell whose volume the potential had set, and HSE06 was run on the result. A gap lies between a cell's highest filled and lowest empty levels at Γ. The gap without tail states leaves about four orbitals per hundred atoms out of each band. The formation energy is from the elements' crystals, with no correction. The quench is many orders of magnitude faster than any real melt's, and the glass has no hydrogen or pores, so a deposited film may be denser or lighter. This composition may crystallise or unmix when it is really melted. In tests r²SCAN-D3 lowered the potential's resting cells by 20 to 75 meV/atom, so the potential's structures are approximate.", "check_against_measurements": "None of these values has been checked against measurements.", "atoms_in_the_cell": {"As": 10, "Ge": 21, "Si": 14, "Te": 34}, "shows_crystalline_order": false, "formation_energy_ev_per_atom": 0.088, "r2scan_gap_ev": 0.446, "r2scan_gap_without_tail_states_ev": 0.979, "hse06_gap_ev": 0.635, "hse06_gap_without_tail_states_ev": 1.282, "relaxation": {"converged": true, "steps": 15, "energy_change_ev": -2.574, "largest_force_left_ev_per_angstrom": 0.039}, "structure_from_the_learned_potential": {"cubic_cell_side_angstrom": 13.477, "positions_angstrom": {"As": [[2.515, 7.523, 5.214], [9.609, 2.674, 9.264], [0.759, 9.062, 4.364], [11.48, 1.227, 10.148], [12.481, 5.405, 4.581], [5.555, 9.88, 0.508], [1.045, 6.207, 1.729], [1.143, 12.469, 0.017], [6.134, 2.622, 8.173], [5.447, 12.385, 0.665]], "Ge": [[11.082, 1.351, 0.607], [1.072, 7.283, 11.061], [0.793, 1.245, 8.05], [2.38, 9.773, 2.646], [10.02, 5.45, 0.335], [5.059, 0.343, 8.506], [3.574, 9.396, 12.59], [6.951, 9.089, 3.9], [11.003, 12.729, 8.631], [1.064, 2.124, 3.012], [3.887, 6.844, 9.018], [11.829, 3.702, 0.581], [13.108, 0.308, 1.723], [1.886, 8.506, 9.039], [1.413, 0.136, 10.901], [13.121, 5.281, 10.389], [13.297, 4.203, 2.519], [4.155, 3.589, 6.935], [0.838, 6.036, 6.314], [9.035, 5.638, 7.232], [4.765, 8.919, 2.63]], "Si": [[7.871, 12.329, 1.192], [10.32, 0.366, 12.019], [1.611, 10.11, 0.351], [9.134, 4.575, 10.678], [4.376, 10.856, 10.899], [2.779, 6.024, 3.357], [3.086, 13.079, 1.246], [8.141, 11.026, 10.78], [8.735, 10.828, 13.046], [8.967, 7.591, 3.861], [12.062, 13.262, 5.491], [13.042, 7.313, 3.285], [7.503, 4.696, 5.625], [5.311, 12.811, 11.818]], "Te": [[0.247, 3.492, 12.244], [6.388, 12.196, 6.571], [9.75, 13.452, 6.454], [13.159, 7.956, 7.741], [6.26, 9.531, 9.937], [5.905, 9.486, 6.3], [11.136, 4.19, 7.785], [13.302, 12.076, 7.391], [5.406, 6.015, 6.094], [7.035, 2.221, 5.779], [12.177, 11.972, 3.36], [8.032, 3.957, 12.82], [10.807, 6.438, 11.349], [13.243, 8.682, 12.832], [3.088, 0.838, 6.721], [3.871, 1.309, 11.183], [7.543, 6.006, 9.344], [4.83, 6.421, 1.958], [3.087, 3.68, 4.304], [13.111, 2.051, 5.541], [8.425, 5.171, 3.329], [9.875, 7.887, 6.192], [3.545, 6.788, 11.886], [2.184, 4.691, 8.43], [8.042, 11.435, 3.533], [2.349, 11.214, 9.489], [7.639, 0.062, 10.834], [9.988, 10.364, 9.218], [7.971, 8.553, 0.303], [10.901, 8.194, 2.21], [8.817, 1.099, 1.878], [3.163, 2.096, 1.12], [11.145, 11.537, 12.795], [2.916, 12.161, 3.592]]}}, "structure_relaxed_by_dft": {"cubic_cell_side_angstrom": 13.477, "positions_angstrom": {"As": [[2.815, 7.62, 5.423], [9.616, 2.573, 9.215], [1.048, 9.194, 4.647], [11.322, 1.105, 10.218], [12.636, 5.491, 4.837], [5.669, 9.903, 0.277], [1.203, 6.437, 1.96], [1.452, 12.535, 0.113], [5.9, 2.324, 7.879], [5.478, 12.398, 0.435]], "Ge": [[11.207, 1.587, 0.61], [0.767, 7.342, 11.469], [0.262, 1.431, 7.733], [2.581, 9.852, 2.767], [9.887, 5.618, 0.3], [5.01, 13.358, 8.249], [3.543, 9.534, 12.602], [7.024, 9.061, 3.828], [10.75, 12.793, 8.56], [1.238, 2.221, 2.997], [3.694, 7.001, 9.124], [11.838, 3.98, 0.836], [13.264, 0.414, 1.683], [1.551, 8.428, 9.393], [1.248, 13.243, 11.02], [13.13, 5.187, 10.572], [0.001, 4.396, 2.68], [3.746, 3.263, 7.009], [0.993, 6.229, 6.378], [8.895, 5.358, 7.154], [4.941, 8.957, 2.456]], "Si": [[8.019, 12.36, 1.172], [9.964, 0.671, 12.207], [1.667, 10.165, 0.485], [9.068, 4.38, 10.701], [4.326, 10.782, 10.744], [2.961, 6.134, 3.532], [3.401, 13.259, 1.306], [8.073, 10.996, 10.743], [8.789, 10.802, 12.982], [8.979, 7.429, 3.89], [12.028, 13.171, 5.286], [13.208, 7.457, 3.578], [7.392, 4.584, 5.454], [5.124, 12.845, 11.556]], "Te": [[0.306, 3.544, 12.569], [6.332, 12.33, 6.194], [9.706, 0.021, 6.218], [13.093, 8.046, 7.691], [6.248, 9.398, 9.952], [6.172, 9.433, 6.302], [11.107, 4.125, 7.765], [13.108, 12.198, 7.414], [5.639, 6.209, 6.098], [6.703, 2.118, 5.417], [12.419, 11.871, 3.193], [8.045, 3.768, 12.865], [10.756, 6.257, 11.23], [13.078, 8.984, 13.188], [2.648, 0.846, 6.746], [3.52, 1.243, 11.073], [7.398, 5.607, 9.295], [4.965, 6.384, 2.019], [3.333, 3.703, 4.388], [12.807, 2.048, 5.095], [8.68, 4.972, 3.304], [9.783, 7.655, 6.26], [3.379, 6.95, 12.019], [2.063, 4.772, 8.476], [8.353, 11.274, 3.382], [2.36, 11.043, 9.21], [7.317, 13.412, 10.401], [10.001, 10.394, 9.242], [8.535, 8.422, 0.084], [10.99, 8.159, 2.426], [9.066, 1.004, 2.172], [3.361, 2.255, 1.197], [11.06, 11.862, 12.905], [3.256, 12.268, 3.592]]}}, "run_times": ["a learned potential's quench at 0.5 K/ps in LAMMPS, 4 melts to a run, 4 runs (400 atoms): 4,410 to 7,422 s each on 4 vCPUs (AMD EPYC, Intel Xeon).", "a learned potential's quench of 6 small cells in LAMMPS (81 atoms): 242 s on 4 vCPUs (AMD EPYC).", "r²SCAN-D3 relaxation, 6 runs (77 to 81 atoms): 71 to 289 s each on 16 vCPUs (AMD EPYC, Intel Xeon).", "r²SCAN-D3 single point, 6 runs (77 to 81 atoms): 9 to 25 s each on 16 vCPUs (AMD EPYC, Intel Xeon).", "HSE06 single point, 6 runs (77 to 81 atoms): 24 to 39 s each on 16 vCPUs (AMD EPYC, Intel Xeon)."]}